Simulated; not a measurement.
{"series": "Pairs of Y on a site of Hf with a defect on a site of O in monoclinic HfO2, at the charge +1", "what_changes": "the partner", "about": "These values are gathered from the members' own records, and the series may have further members that aren't given here. A pair of members is compared in the methods that have both. The methods disagree on it if two put it in opposite orders, each by more than any stated margin, and it's otherwise too close to tell if one is within that margin. Signs are counted likewise. A percentage is null where the mean size is within the margin. Agreement between methods doesn't show that they're right.", "quantities": [{"quantity": "the relaxation volume with the Fermi level tied to the conduction band's edge, in Å³", "methods_and_checks": ["Plane-wave PAW DFT, from supercells' stresses, with each method on its own lattice. Against measurements, and as a share of their mean size, HSE06 missed the volumes of 12 dopants in Si, Ge, GaAs and diamond by 20% on average, the pressure shifts of 16 levels in Si, Ge, GaAs and InP by 19%, and the traceless dipoles of 6 defects in Si and diamond by 26%, with every clear sign right. Most of those levels' shifts are largely the band's own. No other host was checked, and so no oxide or nitride."], "members": [{"member": "F on a site of O", "HSE06": 6.5, "DD-r²SCAN": 7.3, "HSEsol": 6.7}, {"member": "S on a site of O", "HSE06": 16.0, "DD-r²SCAN": 18.9, "r²SCAN": 18.7}, {"member": "a vacancy of O", "HSE06": 5.0, "DD-r²SCAN": 6.1, "r²SCAN": 5.9}], "agreement": {"margin": 0.7, "all methods": {"on_each_member's_sign": {"agree": 3, "disagree": 0}, "on_each_pair's_order": {"agree": 3, "disagree": 0}}, "DD-r²SCAN against HSE06": {"on_each_member's_sign": {"agree": 3, "disagree": 0}, "on_each_pair's_order": {"agree": 3, "disagree": 0}, "mean_difference": 1.6, "mean_absolute_difference_as_percent_of_the_mean_size": 17.5, "mean_absolute_difference_in_changes_between_members_as_percent_of_their_mean_size": 19.1}, "r²SCAN against HSE06": {"on_each_member's_sign": {"agree": 2, "disagree": 0}, "on_each_pair's_order": {"agree": 1, "disagree": 0}, "mean_difference": 1.8, "mean_absolute_difference_as_percent_of_the_mean_size": 17.1, "mean_absolute_difference_in_changes_between_members_as_percent_of_their_mean_size": 16.4}}}]}